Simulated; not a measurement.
{"formula": "CaIr2Zn3", "space_group": "P6/mmm", "property": "Bader charges", "method": {"name": "r²SCAN, with Bader's analysis of the density", "program": "our DFT code", "known_error": "In our tests on over 100 crystals, our DFT code's and VASP's mean charges of an element differed by 0.01 e in the median, and by about 0.3 e at most, in perchlorates, where our DFT code's match a calculation with all the electrons."}, "notes": ["Sites are numbered by element in the order of the structure's list, and are given only where an element's atoms differ by 0.05 e or more.", "A Bader charge is not an oxidation state: in a salt it's usually smaller, and in an alloy it also counts how the atoms share the space.", "Our own script averages the atoms' charges, and gives any maximum of the density on a bond between two like atoms of a non-metal or metalloid to those atoms.", "Electrons between the atoms, as in an electride, count as an atom's unless the density has a maximum there.", "The values leave out spin–orbit coupling."], "caution": "The crystal's structure or ground state is in some doubt; see the notes after the results.", "structure": {"cell": {"a": 9.284, "c": 4.125}, "sites": [["Ca", "1a", 0, 0, 0], ["Ca", "2d", "1/3", "2/3", 0.5], ["Ir", "6l", 0.1812, 0.3624, 0], ["Zn", "3f", 0.5, 0, 0], ["Zn", "6k", 0.2949, 0, 0.5]], "relaxed_in": "r²SCAN", "starting_structure": "a guess, made by putting other elements into another crystal's structure, and relaxing or resizing it with learned potentials"}, "values": {"mean_charges_e": {"Ca": 1.42, "Ir": -1.1, "Zn": 0.26}, "charges_of_unlike_sites_e": {"Ca1": 1.38, "Ca2": 1.44, "Zn1": 0.22, "Zn2": 0.28}, "mean_basin_volumes_Å3": {"Ca": 13.4, "Ir": 23.1, "Zn": 14.4}}, "ground_state": {"method": "r²SCAN", "program": "our DFT code", "energy_above_hull_meV_per_atom": 0, "magnetic_order": "none"}, "notes_on_the_results": {"notes": ["The remaining notes are on the crystal's structure and ground state.", "Learned potentials relaxed some other structures of this formula and put them higher, and DFT didn't calculate them, so one may still be lower."]}, "run_times": {"this_property": ["Our DFT code, r²SCAN single point with Bader charges (18 atoms, 324 k-points): 1.7 min on 4 vCPUs (Intel Xeon)."]}}